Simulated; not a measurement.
{"formula": "MgPdGa4", "space_group": "Cmcm", "property": "orbital make-up of the electronic states", "method": {"name": "r²SCAN, with Löwdin's projections of the states", "program": "our DFT code", "known_error": "In our tests on 61 crystals, our DFT code and VASP agreed within 0.05 eV on a centre and 1 point on a share nine times in ten, but another choice of orbitals often changes a share by 10 to 60% of itself, and typically moves a centre by 0.1 eV, or by 0.3 for an early metal's d and 0.7 for a metal's p."}, "notes": ["Our DFT code projects the states on free atoms' orbitals, made orthogonal by Löwdin's method, and our own script averages over energy, so counts and shares are approximate.", "A shell's centre is the mean energy of the middle 80% of its filled states, over all its element's atoms, and its marks are the means around their 10% and 90% points. Its count includes its share of the bonds, so a formally empty shell has one too.", "Energies are from the Fermi level, and states are counted down to −12 eV, or −17 for Ga 4s and Ga 4p. A shell may have gaps between its marks, so its centre is a mean and needn't be a level. Weight in a distant band can pull a mark far out, and the centre too.", "Densities of states are of both spins, and are converged to about 5%, except beside narrow peaks and in dips. Those at the Fermi level are averaged over about 0.1 eV, so beside a steep edge they take in its tail.", "The rest of the states lies in shells that aren't named, such as most elements' outer s, or in no orbital, as between the atoms. Most metals' empty p shells aren't projected on, so their neighbours' counts and shares take in part of that weight."], "values": {"filled_shells": {"Pd 4d": {"electrons_per_atom": 9.3, "centre_eV": -4.15, "lower_mark_eV": -5.7, "upper_mark_eV": -2.5}, "Ga 4s": {"electrons_per_atom": 1.2, "centre_eV": -6.35, "lower_mark_eV": -9.9, "upper_mark_eV": -1.7}, "Ga 4p": {"electrons_per_atom": 2.2, "centre_eV": -3.77, "lower_mark_eV": -8.5, "upper_mark_eV": -0.7}}, "states_at_the_fermi_level_per_eV_per_atom": 0.29, "mean_states_per_eV_per_atom_in_ranges_from_the_fermi_level": {"−1.5 to 0 eV": 0.34, "−0.3 to 0 eV": 0.3, "0 to 0.3 eV": 0.26, "0 to 1.5 eV": 0.29}, "shares_at_the_fermi_level_percent": {"Ga 4p": 67, "Ga 4s": 15, "Pd 4d": 8, "the rest": 9}, "states_at_the_fermi_level_per_eV_per_atom_of_its_element": {"Pd 4d": 0.14, "Ga 4s": 0.067, "Ga 4p": 0.29}}, "structure": {"cell": {"a": 3.958, "b": 14.324, "c": 7.389}, "sites": [["Mg", "4c", 0, 0.3693, 0.25], ["Pd", "4c", 0, 0.7347, 0.25], ["Ga", "4a", 0, 0, 0], ["Ga", "4c", 0, 0.5585, 0.25], ["Ga", "8f", 0, 0.1774, 0.0521]], "relaxed_in": "r²SCAN", "starting_structure": "a guess, made by putting other elements into a known structure and scaling its cell"}, "ground_state": {"method": "r²SCAN", "program": "our DFT code", "energy_above_hull_meV_per_atom": 37, "magnetic_order": "none"}, "notes_on_the_results": {"notes": ["Within 1.5 eV of the Fermi level the density of states, per eV and atom and averaged over about 0.1 eV, is highest (0.39) at the lower end of that range. Within 1.5 eV of the Fermi level it is lowest (0.24) at +0.30 eV."]}, "run_times": {"this_property": ["Our DFT code, r²SCAN single point with density of states (12 atoms, 405 k-points, 2,601-point k-mesh for the density of states): 32 s on 16 vCPUs (AMD EPYC)."]}}